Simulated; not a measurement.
{"formula": "FrAgO", "space_group": "I4/mmm", "property": "band gap", "method": {"name": "HSE06, without phonons or spin–orbit coupling, but for the values that name the coupling", "program": "dft", "known_error": "In our tests on 80 compounds of Cu or Ag, HSE06 missed the measured gap by 0.35 eV on average, and was usually too narrow."}, "notes": ["The change that spin–orbit coupling makes to the gap is from HSE06 made self-consistent with it.", "The remaining notes are on the crystal's structure and ground state.", "Nearly all the compounds of Fr from which the hull is built are copies of like elements' compounds, so a missing competing phase is likelier than usual."], "values": {"band_gap_eV": 2.47, "gap_type": "direct", "valence_top_at": "Γ", "conduction_bottom_at": "Γ", "least_direct_gap_eV": 2.47, "band_gap_with_spin_orbit_eV": 2.44, "least_direct_gap_with_spin_orbit_eV": 2.44}, "structure": {"cell": {"a": 10.207, "c": 6.289}, "sites": [["Fr", "8i", 0.2996, 0, 0], ["Ag", "8h", 0.3583, 0.3583, 0], ["O", "8j", 0.2162, 0.5, 0]], "relaxed_in": "r²SCAN+rVV10", "starting_structure": "a guess, made by putting other elements into another crystal's structure, with its cell estimated from like compounds, by learned potentials and a fit to DFT's volumes"}, "ground_state": {"method": "r²SCAN+rVV10", "program": "dft", "energy_above_hull_meV_per_atom": 0, "band_gap_eV": 1.55, "band_gap_with_spin_orbit_eV": 1.55, "magnetic_order": "none"}, "run_times": {"this_property": ["HSE06 single point with band energies (12 atoms, 45 k-points, bands at 4 k-points): 34 s on 32 vCPUs (Intel Xeon).", "HSE06 single point (12 atoms, 3×3×3 k-mesh): 15 s on 16 vCPUs (Intel Xeon).", "HSE06+SOC single point (12 atoms, 3×3×3 k-mesh): 32 min on 32 vCPUs (Intel Xeon).", "Together these used 18 vCPU-hours."]}}